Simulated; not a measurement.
{"formula": "WPt9Ga2", "space_group": "P4/mmm", "property": "plasma frequency and Fermi velocity", "method": {"name": "r²SCAN", "program": "The DFT code and BoltzTraP2 26.3.1", "known_error": "In our tests on 28 metals, its plasma frequencies missed the measured ones by 13% in the median and were mostly too high, most of all in the magnets Fe and FeSn, at 1.7 and 2.6 times the measured."}, "notes": ["BoltzTraP2 interpolated the bands from 728 irreducible k-points. The sums over the Fermi surface are at 300 K, without spin–orbit coupling. The plasma frequency is Drude's, unscreened. All electrons are taken to have one mean free path λ, which isn't calculated. Correlations that make electrons heavier are left out."], "values": {"plasma_frequency_eV": 2.59, "rms_fermi_velocity_1e5_m_per_s": 2.77, "resistivity_times_mean_free_path_1e-16_ohm_m2": 22.2, "lowest_plasma_frequency_eV": 1.79, "highest_plasma_frequency_eV": 2.9, "resistivity_times_mean_free_path_along_best_axis_1e-16_ohm_m2": 17.4, "resistivity_times_mean_free_path_along_worst_axis_1e-16_ohm_m2": 49.4}, "structure": {"cell": {"a": 3.925, "c": 11.771}, "sites": [["W", "1a", 0, 0, 0], ["Pt", "1c", 0.5, 0.5, 0], ["Pt", "2e", 0, 0.5, 0.5], ["Pt", "2h", 0.5, 0.5, 0.331], ["Pt", "4i", 0, 0.5, 0.1623], ["Ga", "2g", 0, 0, 0.3431]], "relaxed_in": "r²SCAN", "starting_structure": "a guess, made by putting other elements into a structure that a learned potential had relaxed, and scaling its cell"}, "ground_state": {"method": "r²SCAN", "program": "dft", "energy_above_hull_meV_per_atom": 22, "magnetic_order": "none"}, "notes_on_the_results": {"notes": ["The plasma frequency is 2.90 eV in the ab plane and 1.79 along c, with a root mean square of 2.59. On their own k-mesh, these sums have 0.50 states per eV and atom at the Fermi level.", "The resistivity times λ is 17.4 × 10⁻¹⁶ Ω m² in the ab plane and 49.4 along c, with a harmonic mean of 22.2."]}, "run_times": {"this_property": ["r²SCAN single point with band energies (12 atoms, 256 k-points, bands at 56 k-points): 26 s on 4 vCPUs (Intel Xeon).", "r²SCAN single point with band energies, 7 runs (12 atoms, 256 k-points): from 20 s (bands at 300 k-points) to 33 s (bands at 126 k-points) on 16 vCPUs (Intel Xeon), summing to 3.3 min.", "BoltzTraP2, band interpolation and Boltzmann transport, 4 runs (12 atoms, 10 bands): from 4 s (56 irreducible k-points) to 6 s (728 irreducible k-points) on 4 vCPUs (AMD EPYC), summing to 19 s.", "Together these used 56 vCPU-minutes."]}}